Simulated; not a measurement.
{"property": "local vibrational modes of a defect", "host": "4H-SiC", "formula": "SiC", "defect": "Ga on a site of Si paired with an interstitial O", "symbol": "Ga_Si–O_i", "charge": "+1", "space_group_of_the_host": "P6_3mc", "series": ["Local modes of an interstitial O paired with another defect, in 4H-SiC", "Local modes of Ga_Si–O_i in 4H-SiC, by charge", "Local modes of Ga_Si–O_i(+1) across hosts"], "method": "Every value is calculated by DFT, and not measured, in the plane-wave PAW program VASP 6.6.1, and is in the meta-GGA r²SCAN unless it's under another method's name. The cell has 96 sites, on the lattice of r²SCAN in our DFT code, with one mean-value k-point, a cutoff of 500 eV and the PAW files C_GW_new, Ga_d_GW, O_GW_new and Si. Its charge has a uniform background, and its forces no correction for that. Each run began with a rough one in PBEsol, from neutral atoms, whose mismatch in charge can set off a BRMIX warning there. The form and spin that it starts from were the lowest at this charge in HSE06, in a search of many sites, shapes and spins in our DFT code, on an earlier build, in which this charge is stable for some Fermi levels. That leaves out states whose carrier spreads into the host's bands. Such a search misses a lower form in about 4% of cases. r²SCAN relaxed that start, and moved the light atom (O#1) by ±0.02 Å along three axes. The other force constants began as the perfect supercell's in r²SCAN, with guessed springs for new bonds. Those that a local mode needs were then calculated, by further moves along it, until at least 95% of it lay along calculated moves. That analysis is by our own code. To compare methods, the screened hybrid HSE06 and the GGAs PBEsol and RPBE were each set to relax the defect in that cell, and to move it there along the highest of those modes, up to three (only the highest of a degenerate set), allowing for a small change in their shape. All keep that one lattice. Each method's own would change its values. There is no dispersion term, spin–orbit coupling, temperature or zero-point expansion of the lattice.", "lab_check": "For modes of heavier atoms, r²SCAN passed a check against 45 measured lines in semiconductors, with none in an oxide. It found no mode for one. Its harmonic values of the rest were 2.0% off on average and 9% at worst, and its changes between defects in one host were 8% off, with the right sign in 269 of the 270 that were over 3%. HSE06 was about 2% off, and PBEsol and RPBE 3 to 4% too low. Over both H and heavier atoms, 45 isotope shifts were 4.6% off. Most of the measured lines were read in abstracts, reviews and tables, and no mode in a gap of the host's bands was among them.", "known_error": "In 95 defects in oxides, nitrides and other crystals with wide gaps, a cell of about twice this size changed local modes by 0.5% on average and 2.6% at most, but for one that relaxed otherwise. A 2×2×2 k-mesh changed those of about 120 defects by 0.2% on average and 3% at most. Harder PAW files at 950 eV changed 115 defects' modes by 0.5% on average and 7% at most. Moving every atom changed three defects' by at most 0.2%. A mode near a band's edge can count as local in one cell and not in another, and one can be missed if it's weakly localised, above all in a gap, or if it lies mostly on a displaced neighbour. Under 1,000 cm⁻¹ HSE06's values, which come from its forces, are now and then rough. ", "definitions": "A local mode here lies outside the perfect crystal's phonon bands (over 1% above their top, or in a gap and 2.5% clear of them), and has at least 30% of its kinetic energy on the light atoms and their neighbours. The defect's other atoms may have modes of their own, which are given apart, and only where they were calculated and lie over 2% above the bands. The point group is that of the atoms within about 3 Å of the defect, to 0.05 Å. Modes that it makes degenerate are given as one, at their mean, since the cell's shape and its k-points can split them, and can lower the point group too. Wavenumbers are harmonic unless they're called anharmonic, and are for each element's commonest isotope. Whether a mode shows in infrared absorption or Raman scattering isn't calculated. A light atom's force constants and own wavenumbers are with every other atom held, along its three principal axes, and aren't lines of a spectrum. Its quartiles are those of the wavenumbers among which its kinetic energy along that axis is shared once all atoms move. Inside the host's bands these are rough, since they rest mostly on the perfect crystal's force constants, and are no sharp lines. A small v is a vacancy.", "structure_in_r²SCAN": {"shape": "One Ga lies 0.32 Å from a 4-fold site of Si, with 3 C at 1.93 to 1.97 Å and 1 O at 2.06 Å. One O lies 0.75 Å from a 4-fold site of C, with 1 C at 1.31 Å, 1 Si at 1.69 Å and 1 Ga at 2.06 Å. Those two atoms are 2.06 Å apart. Of the host's other atoms, these have drawn apart: C–Si from 1.90 to 2.65 Å.", "point_group": "Cs", "atoms_Å": {"O#1": "0.000 0.000 0.000", "C#2": "0.005 -0.903 0.945", "Si#3": "0.003 -0.379 -1.651", "Ga#4": "0.007 1.630 1.267", "Si#5": "1.705 -1.481 1.357", "C#6": "1.660 2.283 0.525", "Si#7": "-1.694 -1.485 1.356"}, "largest_force_left_eV/Å": 0.006}, "electrons_in_r²SCAN": {"net_spin_μB": 0, "least_gap_within_one_spin_at_the_k_point_eV": 0.85, "energies_of_other_net_spins_above_it_unrelaxed_eV": {"2 μB": 0.74}}, "top_of_the_host's_phonon_bands_in_r²SCAN": "956 cm⁻¹, from the force constants of a perfect cell of 160 sites. Those lack the long-range field of the longest longitudinal optical waves, which may lie higher, or in a gap. Without that field a gap among the optical bands can also close, and a mode in it then isn't listed.", "local_modes": [{"r²SCAN_wavenumber_cm⁻¹": 1335, "degeneracy": 1, "lies": "40% above the host's phonon bands", "motion": "It mainly stretches C#2–O#1.", "shares_of_its_kinetic_energy": {"C#2": 0.55, "O#1": 0.43}, "moves_for_a_longest_of_1": {"O#1": "0.00 0.46 -0.62", "C#2": "0.00 -0.68 0.73"}, "changes_of_bonds_with_those_moves": {"O#1–C#2": 1.76, "O#1–Si#3": -0.49}, "direction_of_O#1's_move": "37° from the c axis", "isotopes_in_r²SCAN": [{"change": "¹⁸O in place of ¹⁶O at O#1", "wavenumber_cm⁻¹": 1303, "shift_cm⁻¹": -32.0}, {"change": "¹³C in place of ¹²C at C#2", "wavenumber_cm⁻¹": 1306, "shift_cm⁻¹": -28.4}], "by_method_cm⁻¹": {"r²SCAN": 1335, "HSE06": 1419, "PBEsol": 1317, "RPBE": 1306}, "methods'_range_as_%_of_their_mean": 8.4}, {"r²SCAN_wavenumber_cm⁻¹": 985, "degeneracy": 1, "lies": "3% above the host's phonon bands, but so near them that the longest longitudinal optical waves, which the cell lacks, may reach it", "motion": "It's mostly a motion of other atoms, with under a tenth of its kinetic energy on O#1.", "shares_of_its_kinetic_energy": {"C#2": 0.69, "Si#7": 0.1, "Si#5": 0.1}, "moves_for_a_longest_of_1": {"C#2": "1.00 0.00 0.00", "Si#5": "-0.25 0.01 -0.02", "C#6": "0.04 -0.06 -0.01", "Si#7": "-0.25 -0.01 0.02"}, "isotopes_in_r²SCAN": [{"change": "¹³C in place of ¹²C at C#2", "no_value": "It then mixes with other modes, or no longer counts as local."}], "by_method_cm⁻¹": {"r²SCAN": 985, "HSE06": 984, "PBEsol": 966, "RPBE": 973}, "methods'_range_as_%_of_their_mean": 1.9}, {"r²SCAN_wavenumber_cm⁻¹": 704, "degeneracy": 1, "lies": "in the gap between the host's phonon bands, from 627 to 740 cm⁻¹", "motion": "It mainly stretches Si#3–O#1.", "shares_of_its_kinetic_energy": {"O#1": 0.27, "Si#3": 0.23, "C#2": 0.08, "C#6": 0.06}, "moves_for_a_longest_of_1": {"O#1": "0.00 0.25 0.97", "C#2": "0.00 -0.41 0.48", "Si#3": "0.00 -0.05 -0.70", "Ga#4": "0.00 -0.04 0.06", "Si#5": "-0.08 0.12 -0.07", "C#6": "0.35 0.42 -0.11", "Si#7": "0.09 0.14 -0.07"}, "changes_of_bonds_with_those_moves": {"O#1–Si#3": 1.69, "O#1–Ga#4": -0.78}, "direction_of_O#1's_move": "14° from the c axis", "isotopes_in_r²SCAN": [{"change": "¹⁸O in place of ¹⁶O at O#1", "wavenumber_cm⁻¹": 693, "shift_cm⁻¹": -11.5}, {"change": "³⁰Si in place of ²⁸Si at Si#3", "wavenumber_cm⁻¹": 699, "shift_cm⁻¹": -5.5}], "by_method_cm⁻¹": {"r²SCAN": 704, "HSE06": 701, "PBEsol": 687, "RPBE": 689}, "methods'_range_as_%_of_their_mean": 2.5}], "light_atoms_in_r²SCAN": [{"atom": "O#1", "neighbours_Å": {"C#2": 1.307, "Si#3": 1.694, "Ga#4": 2.064}, "principal_axes": [{"axis": "0.00 -0.51 0.86", "force_constant_eV/Å²": 55.0, "own_wavenumber_cm⁻¹": 967, "quartiles_cm⁻¹": [420, 740, 1330]}, {"axis": "0.00 0.86 0.51", "force_constant_eV/Å²": 15.9, "own_wavenumber_cm⁻¹": 520, "quartiles_cm⁻¹": [350, 440, 620]}, {"axis": "1.00 0.00 0.00", "force_constant_eV/Å²": 4.27, "own_wavenumber_cm⁻¹": 269, "quartiles_cm⁻¹": [180, 190, 270]}]}], "bonds_by_method_Å": {"O#1–C#2": {"r²SCAN": 1.307, "HSE06": 1.289, "PBEsol": 1.312, "RPBE": 1.316}}, "host_crystal": {"primitive_cell_Å": ["3.0779 0.0000 0.0000", "-1.5390 2.6655 0.0000", "0.0000 0.0000 10.0772"], "supercell_matrices": {"96 sites": [[4, 2, 0], [-2, 2, 0], [1, 2, 1]]}}, "run_times": ["r²SCAN relaxation, force constants and local modes, in VASP, in the small cell (97 atoms): 2,523 s on 16 vCPUs (AMD EPYC).", "HSE06 relaxation and displacements, in VASP, in the small cell (97 atoms): 1,261 s on 32 vCPUs (AMD EPYC).", "PBEsol relaxation and displacements, in VASP, in the small cell (97 atoms): 423 s on 16 vCPUs (Intel Xeon).", "RPBE relaxation and displacements, in VASP, in the small cell (97 atoms): 267 s on 16 vCPUs (Intel Xeon).", "r²SCAN single point at another spin, in VASP, in the small cell (97 atoms): 161 s on 16 vCPUs (AMD EPYC)."]}